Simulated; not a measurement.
{"series": "Pairs of an interstitial H with a defect on a site of Be in wurtzite BeO, at the charge +1", "what_changes": "the partner", "about": "These values are gathered from the members' own records, and the series may have further members that aren't given here. A pair of members is compared in the methods that have both. The methods disagree on it if two put it in opposite orders, each by more than any stated margin, and it's otherwise too close to tell if one is within that margin. Signs are counted likewise. A percentage is null where the mean size is within the margin. Agreement between methods doesn't show that they're right.", "quantities": [{"quantity": "the relaxation volume with the Fermi level tied to the conduction band's edge, in Å³", "methods_and_checks": ["Plane-wave PAW DFT, from supercells' stresses, with each method on its own lattice. Against measurements, and as a share of their mean size, HSE06 missed the volumes of 12 dopants in Si, Ge, GaAs and diamond by 20% on average, the pressure shifts of 16 levels in Si, Ge, GaAs and InP by 19%, and the traceless dipoles of 6 defects in Si and diamond by 26%, with every clear sign right. Most of those levels' shifts are largely the band's own. No other host was checked, and so no oxide or nitride."], "members": [{"member": "Li on a site of Be", "HSE06": 15.1, "DD-r²SCAN": 15.1, "HSEsol": 14.5}, {"member": "a vacancy of Be", "HSE06": 11.5, "DD-r²SCAN": 11.8, "r²SCAN": 10.9}], "agreement": {"margin": 0.7, "all methods": {"on_each_member's_sign": {"agree": 2, "disagree": 0}, "on_each_pair's_order": {"agree": 1, "disagree": 0}}, "DD-r²SCAN against HSE06": {"on_each_member's_sign": {"agree": 2, "disagree": 0}, "on_each_pair's_order": {"agree": 1, "disagree": 0}, "mean_difference": 0.15, "mean_absolute_difference_as_percent_of_the_mean_size": 1.1, "mean_absolute_difference_in_changes_between_members_as_percent_of_their_mean_size": 8.3}}}]}